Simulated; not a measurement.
{"formula": "Ra2MgPoO6", "space_group": "Fm-3m", "property": "band gap", "method": {"name": "HSE06, without phonons or spin–orbit coupling, but for the values that name the coupling", "program": "dft", "known_error": "In our tests on 150 semiconductors to which it gave 1 to 4 eV, HSE06 missed the measured gap by 0.3 eV on average, and was up to about 1 eV too narrow in ionic ones."}, "notes": ["The change that spin–orbit coupling makes to the gap is from HSE06 made self-consistent with it.", "The remaining notes are on the crystal's structure and ground state.", "Nearly all the compounds of Po and Ra from which the hull is built are copies of like elements' compounds, so a missing competing phase is likelier than usual."], "structure": {"cell": {"a": 8.423}, "sites": [["Ra", "8c", 0.25, 0.25, 0.25], ["Mg", "4a", 0, 0, 0], ["Po", "4b", 0.5, 0.5, 0.5], ["O", "24e", 0.2556, 0, 0]], "relaxed_in": "r²SCAN", "starting_structure": "a guess, made by putting other elements into another crystal's structure, with its cell estimated from like compounds, by learned potentials and a fit to DFT's volumes"}, "values": {"band_gap_eV": 1.79, "gap_type": "direct", "valence_top_at": "Γ", "conduction_bottom_at": "Γ", "least_direct_gap_eV": 1.79, "band_gap_with_spin_orbit_eV": 1.83, "least_direct_gap_with_spin_orbit_eV": 1.83}, "ground_state": {"method": "r²SCAN", "program": "dft", "energy_above_hull_meV_per_atom": 0, "band_gap_eV": 0.82, "band_gap_with_spin_orbit_eV": 0.86, "magnetic_order": "none"}, "notes_on_the_results": {"notes": ["The coupling changes the ground state's gap by at most a third, and on average narrows its direct gaps by under a third of the least one, so the bands are taken not to be inverted by it."]}, "run_times": {"this_property": ["HSE06 single point with band energies (10 atoms, 5×5×5 k-mesh, bands at 3 k-points): 57 s on 16 vCPUs (Intel Xeon).", "HSE06+SOC single point (10 atoms, 5×5×5 k-mesh): 85 min on 32 vCPUs (Intel Xeon).", "Together these used 46 vCPU-hours."]}}